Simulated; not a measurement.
{"formula": "BaCaAs2O7", "space_group": "P-1", "property": "infrared spectrum", "method": {"name": "r²SCAN, from the harmonic vibrations at Γ and the Born charges", "program": "dft", "known_error": "In our tests of r²SCAN on 200 measured infrared and Raman lines of 41 crystals, half of the frequencies were within 1.6% and nine in ten within 7%, soft ones worst, but no intensity was compared with a measurement."}, "notes": ["By symmetry, the optical modes are 33Ag, seen in Raman spectra alone; and 30Au, seen in infrared spectra alone.", "Only a few kinds of bond are examined in naming a mode's motion, so it may also stretch others.", "The lines are at their harmonic, transverse frequencies. Stability away from Γ wasn't calculated. Intensities are areas, averaged over directions and for a mole of the formula as it's written. A relative one has the largest as 100, and is null where symmetry forbids the line. Only the main shares of the kinetic energy are given.", "The remaining notes are on the crystal's structure and ground state.", "The gap in r²SCAN is typically 20 to 30% too narrow, by our tests."], "caution": "Some of these results are doubtful; see the notes after them.", "values": {"infrared_active_lines": 30, "strongest_line_cm-1": 747, "its_intensity_km_per_mol": 762, "total_intensity_km_per_mol": 5662, "highest_polar_longitudinal_frequency_cm-1": 941, "lines": [{"frequency_cm-1": 40, "symmetry": "Ag", "relative_intensity": null, "raman_active": true, "kinetic_energy": "Ba 59%, As 20%, O 15%"}, {"frequency_cm-1": 58, "symmetry": "Au", "relative_intensity": 5, "raman_active": false, "kinetic_energy": "Ba 54%, O 16%, Ca 16%"}, {"frequency_cm-1": 67, "symmetry": "Ag", "relative_intensity": null, "raman_active": true, "kinetic_energy": "Ba 38%, As 30%, O 21%"}, {"frequency_cm-1": 78, "symmetry": "Au", "relative_intensity": 5, "raman_active": false, "kinetic_energy": "Ba 42%, O 26%, As 17%"}, {"frequency_cm-1": 79, "symmetry": "Ag", "relative_intensity": null, "raman_active": true, "kinetic_energy": "Ba 38%, O 26%, As 21%"}, {"frequency_cm-1": 86, "symmetry": "Ag", "relative_intensity": null, "raman_active": true, "kinetic_energy": "Ba 73%"}, {"frequency_cm-1": 103, "symmetry": "Ag", "relative_intensity": null, "raman_active": true, "kinetic_energy": "As 36%, O 28%, Ba 27%"}, {"frequency_cm-1": 115, "symmetry": "Au", "relative_intensity": 6, "raman_active": false, "kinetic_energy": "O 57%, Ba 26%, As 15%"}, {"frequency_cm-1": 116, "symmetry": "Ag", "relative_intensity": null, "raman_active": true, "kinetic_energy": "As 42%, O 37%"}, {"frequency_cm-1": 117, "symmetry": "Au", "relative_intensity": 14, "raman_active": false, "kinetic_energy": "O 37%, Ba 31%, As 22%"}, {"frequency_cm-1": 126, "symmetry": "Au", "relative_intensity": 11, "raman_active": false, "kinetic_energy": "O 66%, Ca 18%"}, {"frequency_cm-1": 127, "symmetry": "Ag", "relative_intensity": null, "raman_active": true, "kinetic_energy": "O 69%, As 19%", "motion": "bends As₂O₇ groups"}, {"frequency_cm-1": 138, "symmetry": "Ag", "relative_intensity": null, "raman_active": true, "kinetic_energy": "O 63%, As 26%"}, {"frequency_cm-1": 141, "symmetry": "Ag", "relative_intensity": null, "raman_active": true, "kinetic_energy": "O 58%, As 24%"}, {"frequency_cm-1": 146, "symmetry": "Au", "relative_intensity": 8, "raman_active": false, "kinetic_energy": "O 60%, As 23%"}, {"frequency_cm-1": 151, "symmetry": "Ag", "relative_intensity": null, "raman_active": true, "kinetic_energy": "O 56%, As 26%"}, {"frequency_cm-1": 158, "symmetry": "Au", "relative_intensity": 15, "raman_active": false, "kinetic_energy": "O 49%, Ba 21%, As 19%"}, {"frequency_cm-1": 159, "symmetry": "Ag", "relative_intensity": null, "raman_active": true, "kinetic_energy": "O 49%, Ca 20%, As 18%"}, {"frequency_cm-1": 160, "symmetry": "Au", "relative_intensity": 5, "raman_active": false, "kinetic_energy": "O 60%, As 31%", "motion": "bends As₂O₇ groups"}, {"frequency_cm-1": 173, "symmetry": "Au", "relative_intensity": 5, "raman_active": false, "kinetic_energy": "O 39%, Ca 36%, As 19%"}, {"frequency_cm-1": 180, "symmetry": "Ag", "relative_intensity": null, "raman_active": true, "kinetic_energy": "O 47%, Ca 35%"}, {"frequency_cm-1": 198, "symmetry": "Au", "relative_intensity": 13, "raman_active": false, "kinetic_energy": "O 59%, As 34%", "motion": "bends As₂O₇ groups"}, {"frequency_cm-1": 204, "symmetry": "Ag", "relative_intensity": null, "raman_active": true, "kinetic_energy": "O 55%, As 36%", "motion": "bends As₂O₇ groups"}, {"frequency_cm-1": 229, "symmetry": "Au", "relative_intensity": 0, "raman_active": false, "kinetic_energy": "Ca 55%, O 27%, As 16%"}, {"frequency_cm-1": 232, "symmetry": "Ag", "relative_intensity": null, "raman_active": true, "kinetic_energy": "Ca 61%, O 27%"}, {"frequency_cm-1": 262, "symmetry": "Ag", "relative_intensity": null, "raman_active": true, "kinetic_energy": "O 85%", "motion": "bends As₂O₇ groups"}, {"frequency_cm-1": 269, "symmetry": "Au", "relative_intensity": 12, "raman_active": false, "kinetic_energy": "O 76%", "motion": "bends As₂O₇ groups"}, {"frequency_cm-1": 270, "symmetry": "Ag", "relative_intensity": null, "raman_active": true, "kinetic_energy": "O 54%, Ca 41%"}, {"frequency_cm-1": 272, "symmetry": "Au", "relative_intensity": 38, "raman_active": false, "kinetic_energy": "O 56%, Ca 37%"}, {"frequency_cm-1": 297, "symmetry": "Ag", "relative_intensity": null, "raman_active": true, "kinetic_energy": "O 78%, As 19%", "motion": "bends As₂O₇ groups"}, {"frequency_cm-1": 297, "symmetry": "Au", "relative_intensity": 2, "raman_active": false, "kinetic_energy": "O 87%", "motion": "bends As₂O₇ groups"}, {"frequency_cm-1": 304, "symmetry": "Au", "relative_intensity": 3, "raman_active": false, "kinetic_energy": "O 94%", "motion": "bends As₂O₇ groups"}, {"frequency_cm-1": 315, "symmetry": "Ag", "relative_intensity": null, "raman_active": true, "kinetic_energy": "O 90%", "motion": "bends As₂O₇ groups"}, {"frequency_cm-1": 336, "symmetry": "Ag", "relative_intensity": null, "raman_active": true, "kinetic_energy": "O 72%, As 24%", "motion": "bends As₂O₇ groups"}, {"frequency_cm-1": 341, "symmetry": "Au", "relative_intensity": 6, "raman_active": false, "kinetic_energy": "O 65%, As 27%", "motion": "bends As₂O₇ groups"}, {"frequency_cm-1": 356, "symmetry": "Au", "relative_intensity": 14, "raman_active": false, "kinetic_energy": "O 81%", "motion": "bends As₂O₇ groups"}, {"frequency_cm-1": 362, "symmetry": "Ag", "relative_intensity": null, "raman_active": true, "kinetic_energy": "O 82%, As 17%", "motion": "bends As₂O₇ groups"}, {"frequency_cm-1": 364, "symmetry": "Au", "relative_intensity": 44, "raman_active": false, "kinetic_energy": "O 80%, As 15%", "motion": "bends As₂O₇ groups"}, {"frequency_cm-1": 374, "symmetry": "Ag", "relative_intensity": null, "raman_active": true, "kinetic_energy": "O 81%", "motion": "bends As₂O₇ groups"}, {"frequency_cm-1": 377, "symmetry": "Au", "relative_intensity": 9, "raman_active": false, "kinetic_energy": "O 78%, As 19%", "motion": "bends As₂O₇ groups"}, {"frequency_cm-1": 377, "symmetry": "Ag", "relative_intensity": null, "raman_active": true, "kinetic_energy": "O 86%", "motion": "bends As₂O₇ groups"}, {"frequency_cm-1": 388, "symmetry": "Au", "relative_intensity": 38, "raman_active": false, "kinetic_energy": "O 77%, As 20%", "motion": "bends As₂O₇ groups"}, {"frequency_cm-1": 410, "symmetry": "Ag", "relative_intensity": null, "raman_active": true, "kinetic_energy": "O 79%, As 17%", "motion": "bends As₂O₇ groups"}, {"frequency_cm-1": 413, "symmetry": "Ag", "relative_intensity": null, "raman_active": true, "kinetic_energy": "O 74%, As 18%", "motion": "bends As₂O₇ groups"}, {"frequency_cm-1": 423, "symmetry": "Au", "relative_intensity": 65, "raman_active": false, "kinetic_energy": "O 79%", "motion": "bends As₂O₇ groups"}, {"frequency_cm-1": 448, "symmetry": "Au", "relative_intensity": 5, "raman_active": false, "kinetic_energy": "O 81%, As 16%", "motion": "bends As₂O₇ groups"}, {"frequency_cm-1": 469, "symmetry": "Ag", "relative_intensity": null, "raman_active": true, "kinetic_energy": "O 88%", "motion": "bends As₂O₇ groups"}, {"frequency_cm-1": 529, "symmetry": "Au", "relative_intensity": 23, "raman_active": false, "kinetic_energy": "O 74%, As 26%", "motion": "stretches As–O symmetrically"}, {"frequency_cm-1": 543, "symmetry": "Ag", "relative_intensity": null, "raman_active": true, "kinetic_energy": "O 73%, As 27%", "motion": "stretches As–O symmetrically"}, {"frequency_cm-1": 742, "symmetry": "Ag", "relative_intensity": null, "raman_active": true, "kinetic_energy": "O 91%", "motion": "stretches As–O antisymmetrically"}, {"frequency_cm-1": 747, "symmetry": "Au", "relative_intensity": 100, "raman_active": false, "kinetic_energy": "O 91%", "motion": "stretches As–O antisymmetrically"}, {"frequency_cm-1": 798, "symmetry": "Au", "relative_intensity": 87, "raman_active": false, "kinetic_energy": "O 83%, As 17%", "motion": "stretches As–O antisymmetrically"}, {"frequency_cm-1": 810, "symmetry": "Ag", "relative_intensity": null, "raman_active": true, "kinetic_energy": "O 83%, As 17%", "motion": "stretches As–O antisymmetrically"}, {"frequency_cm-1": 840, "symmetry": "Au", "relative_intensity": 60, "raman_active": false, "kinetic_energy": "O 84%, As 16%", "motion": "stretches As–O antisymmetrically"}, {"frequency_cm-1": 848, "symmetry": "Ag", "relative_intensity": null, "raman_active": true, "kinetic_energy": "O 85%", "motion": "stretches As–O"}, {"frequency_cm-1": 854, "symmetry": "Ag", "relative_intensity": null, "raman_active": true, "kinetic_energy": "O 85%, As 15%", "motion": "stretches As–O"}, {"frequency_cm-1": 855, "symmetry": "Au", "relative_intensity": 2, "raman_active": false, "kinetic_energy": "O 89%", "motion": "stretches As–O"}, {"frequency_cm-1": 864, "symmetry": "Au", "relative_intensity": 29, "raman_active": false, "kinetic_energy": "O 92%", "motion": "stretches As–O"}, {"frequency_cm-1": 864, "symmetry": "Ag", "relative_intensity": null, "raman_active": true, "kinetic_energy": "O 92%", "motion": "stretches As–O"}, {"frequency_cm-1": 873, "symmetry": "Au", "relative_intensity": 42, "raman_active": false, "kinetic_energy": "O 80%, As 20%", "motion": "stretches As–O antisymmetrically"}, {"frequency_cm-1": 878, "symmetry": "Ag", "relative_intensity": null, "raman_active": true, "kinetic_energy": "O 82%, As 17%", "motion": "stretches As–O antisymmetrically"}, {"frequency_cm-1": 888, "symmetry": "Ag", "relative_intensity": null, "raman_active": true, "kinetic_energy": "O 79%, As 21%", "motion": "stretches As–O antisymmetrically"}, {"frequency_cm-1": 892, "symmetry": "Au", "relative_intensity": 76, "raman_active": false, "kinetic_energy": "O 80%, As 20%", "motion": "stretches As–O antisymmetrically"}]}, "structure": {"cell": {"a": 5.942, "b": 7.29, "c": 7.833, "alpha": 101.17, "beta": 90.28, "gamma": 95.83}, "sites": [["Ba", "2i", 0.22, 0.2685, 0.4336], ["Ca", "2i", 0.195, 0.1611, 0.8966], ["As", "2i", 0.2844, 0.6661, 0.8946], ["As", "2i", 0.3, 0.7704, 0.3112], ["O", "2i", 0.0824, 0.9013, 0.321], ["O", "2i", 0.0892, 0.8181, 0.8868], ["O", "2i", 0.2212, 0.4514, 0.7776], ["O", "2i", 0.2705, 0.6132, 0.1075], ["O", "2i", 0.2817, 0.6375, 0.462], ["O", "2i", 0.4499, 0.1015, 0.681], ["O", "2i", 0.4549, 0.233, 0.1254]], "relaxed_in": "r²SCAN", "starting_structure": "a guess, made by putting other elements into another crystal's structure, and relaxing or resizing it with learned potentials"}, "ground_state": {"method": "r²SCAN", "program": "dft", "energy_above_hull_meV_per_atom": 0, "magnetic_order": "none"}, "notes_on_the_results": {"notes": ["The second strongest line, at 798 cm⁻¹, is 87% as strong as the strongest, so a small error could make them change places.", "The Born charges, as means over directions and each element's atoms, are 2.78 for Ba, 2.47 for Ca, 3.37 for As and −1.71 for O. A line's dipole needn't follow from the mean Born charges, since their principal values run from −3.16 to −1.10 for O."]}, "run_times": {"this_property": ["r²SCAN DFPT Γ-point phonons, permittivity and Born charges with their ground state (22 atoms, 36 k-points, further k-points of its own for the field's response): 88 s on 16 vCPUs (Intel Xeon)."]}}